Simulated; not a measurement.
{"material": "Fd-3m Mg₂GeO₄(111) on P-3m1 MgBe₂N₂(0001)", "family": "junctions of semiconductors and insulators", "design": {"substrate": "MgBe2N2", "film": "Mg2GeO4", "fit": 1}, "method": "One abrupt interface between two stoichiometric slabs in vacuum, at 0 K, with the film strained to the substrate. Each crystal was relaxed beforehand in r²SCAN+rVV10 in VASP. The learned potential PET-MAD ranked its faces and endings, and with D3 chose the arrangement, and but for a ferromagnet set the film's thinning and inner displacements and each slab's far face, which DFT holds as they are. r²SCAN+rVV10 in our DFT code (PAW, 480 eV, dipole correction) relaxed up to 6 Å on each side of the interface, and the same atoms of each slab alone, for up to three pairs of endings. The values are those of the pair with the highest work of separation less what its two cuts cost in the potential. Band edges are those of the unstrained bulk crystals in HSE06, plus any spin–orbit shift from r²SCAN in VASP, lined up by the atoms' potentials in each slab's middle, and followed to the interface along any field there.", "check_against_measurements": {"summary": "The valence offsets were compared with published measurements on 103 pairs, whatever face was measured, and the conduction offsets on 40, many of them derived from measured gaps. They were 0.91 and 0.93 eV off (root mean square). Half of the valence offsets were within 0.38 eV, but 19 missed by over 1 eV, and the worst by 3.9 eV. Sorted afterwards, those with a face that is said to be made neutral by a partly filled plane, or with a warning of a field, did no better than predicting no change, and those with a gap of over 6 eV were about 1.2 eV off. The work and the dipole are unchecked. About a fifth of the library was added after this comparison: most of its magnets, ordered alloys and semimetals, every crystal of over 24 atoms, and those with Pr, Nd or a noble gas.", "properties": {"valence offset": {"bar": "missed, with a mean error in a change of 0.92 eV, against a bar of 0.35 and 1.76 for predicting no change", "least_change_taken_as_resolved": "0.95 eV"}, "conduction offset": {"bar": "missed, with a mean error in a change of 0.70 eV, against a bar of 0.35 and 1.42 for predicting no change", "least_change_taken_as_resolved": "0.95 eV"}}}, "known_limit": "Where a line on other endings gives only their values, their warnings weren't printed. Such an ending may have a field, charge in its bands, next to no gap or rearranged atoms, as about half of those in a test of junctions did. Our DFT code often warns that a k-mesh, which is shifted off Γ, lacks the crystal's symmetry. For 107 bulk crystals with that warning, the HSE06 gaps were within 0.1 eV of VASP's. Its effect on the slabs is untested.", "warnings": ["Mg₂GeO₄'s bare levels, and so the dipole, are those of its partly filled plane, and may be far from a real surface's.", "Nothing tests whether the two crystals would react, or whether this interface could be grown. Other faces, endings or oxygen contents can give very different values."], "substrate": {"formula": "MgBe2N2", "space_group": "P-3m1", "lattice_lengths_A": [2.937, 2.937, 5.053], "face": "(0001)", "cells_in_the_ending": 1, "outer_planes_before_relaxing": "Be, N at 0.5 Å, Mg at 1.9 Å", "hse06_gap_eV": 5.43, "spin_orbit_coupling_included": false, "bare_ionisation_energy_eV": 5.26, "bare_electron_affinity_eV": -0.17}, "film": {"formula": "Mg2GeO4", "space_group": "Fd-3m", "lattice_lengths_A": [8.221, 8.221, 8.221], "face": "(111)", "cells_in_the_ending": 2, "outer_planes_before_relaxing": "Mg₃, O₈ at 1.2 Å, Ge₂ at 1.8 Å, Mg₂ at 2.4 Å", "hse06_gap_eV": 5.25, "spin_orbit_coupling_included": true, "bare_ionisation_energy_eV": 6.52, "bare_electron_affinity_eV": 1.27}, "fit": "2 cells of Mg₂GeO₄(111) on 8 of MgBe₂N₂(0001), with [1-10] along [11-20], in 59.8 Å² and 272 atoms; the film is strained by +1.1% and +1.1% in the plane and −0.5% along its normal", "values": {"valence_offset_eV": -2.85, "conduction_offset_eV": -3.03, "work_of_separation_J_per_m2": 1.67, "shortest_distance_across_A": 1.64, "interface_dipole_eV": -1.58, "alignment": "staggered (type II), with the lower conduction edge in Mg₂GeO₄ and the higher valence edge in MgBe₂N₂"}, "standard_errors": {}, "definitions": {"valence_offset_eV": "The film's valence edge less the substrate's.", "conduction_offset_eV": "The film's conduction edge less the substrate's.", "work_of_separation_J_per_m2": "The energy to part the interface into two relaxed slabs, with the film still strained.", "shortest_distance_across_A": "The shortest distance between an atom of the substrate and one of the film.", "interface_dipole_eV": "How far joining raises the film's levels against the substrate's, from where a common vacuum level puts them."}, "search": ["the learned potential PET-MAD, with D3's dispersion, relaxed 48 placings of 3 pairs of endings, and has a work of separation of 1.84 J/m² for this one", "MgBe₂N₂ ends, before relaxing and in one cell of its face, in Be, N at 0.5 Å, Mg at 1.9 Å", "Mg₂GeO₄(111) is made neutral by a partly filled outer plane, and ends, before relaxing and in 2 cells of its face, in Mg₃, O₈ at 1.2 Å, Ge₂ at 1.8 Å, Mg₂ at 2.4 Å"], "other_endings": ["in the same DFT with Mg₂GeO₄ ending in O₃, Mg₆ at 1.2 Å, O₈ at 2.4 Å, Ge₂ at 3.0 Å, which ranks 0.49 J/m² behind: valence offset −3.91 eV, conduction offset −4.09 eV, dipole +0.66 eV and work of separation 1.25 J/m²", "in the same DFT with Mg₂GeO₄ ending in O₅, Ge₂ at 0.6 Å, Mg₂ at 1.2 Å, Ge₂ at 1.8 Å, which ranks 0.72 J/m² behind: valence offset −3.34 eV, conduction offset −3.52 eV, dipole +1.34 eV and work of separation 1.01 J/m²"], "bonding": "shortest distance across 1.64 Å (O–Be, the film's atom first); contacts within 1.17 times their covalent radii and 0.7 Å of both atoms' shortest: O–Be 10.0 per nm² at 1.64–1.87 Å, Mg–N 13.4 per nm² at 2.20–2.32 Å, Mg–Be 15.1 per nm² at 2.22–2.31 Å, Mg–Mg 1.7 per nm² at 2.85 Å", "structure": {"cell_A": [[5.874, 0.0, 0.0], [0.0, 10.175, 0.0], [0.0, 0.0, 51.2]], "symbols": "Be N Mg N Be Be N Mg N Be Be N Mg N Be Be N Mg N Be Be N Mg N Be Be N Mg N Be Be N Mg N Be Be N Mg N Be Be N Mg N Be Be N Mg N Be Be N Mg N Be Be N Mg N Be Be N Mg N Be Be N Mg N Be Be N Mg N Be Be N Mg N Be Be N Mg N Be Be N Mg N Be Be N Mg N Be Be N Mg N Be Be N Mg N Be Be N Mg N Be Be N Mg N Be Be N Mg N Be Be N Mg N Be Be N Mg N Be Be N Mg N Be Be N Mg N Be Be N Mg N Be Be N Mg N Be Be N Mg N Be Be N Mg N Be Mg Mg Mg O O O O O O O O Ge Ge Mg Mg Ge Ge O O O O O O O O Mg Mg Mg Mg Mg Mg O O O O O O O O Ge Ge Mg Mg Ge Ge O O O O O O O O Mg Mg Mg Mg Mg Mg O O O O O O O O Ge Ge Mg Mg Ge Ge O O O O O O O O Mg Mg Mg Mg Mg Mg O O O O O O O O Ge Ge Mg Mg Ge Ge O O O O O O O O Mg Mg Mg", "substrate_atoms": 160, "positions_from_the_learned_potential_A": [[1.47, 0.85, 6.65], [0.0, 1.7, 7.0], [0.01, 0.0, 8.45], [1.47, 0.85, 9.85], [0.0, 1.7, 10.32], [1.47, 0.85, 11.61], [-0.0, 1.7, 12.09], [0.0, 0.0, 13.49], [1.47, 0.85, 14.88], [-0.0, 1.7, 15.36], [1.47, 0.85, 16.66], [-0.0, 1.7, 17.14], [0.0, 0.0, 18.54], [1.47, 0.85, 19.94], [-0.0, 1.7, 20.42], [1.48, 0.84, 21.7], [5.87, 1.7, 22.17], [5.81, 0.05, 23.5], [1.51, 0.86, 24.89], [0.19, 1.69, 25.55], [4.41, 0.85, 6.65], [2.94, 1.7, 7.0], [2.94, 0.0, 8.45], [4.41, 0.85, 9.85], [2.94, 1.7, 10.32], [4.41, 0.85, 11.61], [2.94, 1.7, 12.09], [2.94, -0.0, 13.49], [4.41, 0.85, 14.88], [2.94, 1.7, 15.36], [4.41, 0.85, 16.66], [2.94, 1.7, 17.14], [2.94, -0.0, 18.54], [4.41, 0.85, 19.94], [2.94, 1.7, 20.42], [4.4, 0.86, 21.68], [2.94, 1.7, 22.17], [2.99, 10.13, 23.5], [4.32, 0.88, 25.05], [2.87, 1.75, 25.03], [2.94, 3.39, 6.65], [1.47, 4.24, 7.0], [1.47, 2.55, 8.45], [2.94, 3.39, 9.85], [1.47, 4.24, 10.32], [2.94, 3.39, 11.61], [1.47, 4.24, 12.09], [1.47, 2.54, 13.49], [2.94, 3.39, 14.88], [1.47, 4.24, 15.36], [2.94, 3.39, 16.66], [1.47, 4.24, 17.14], [1.47, 2.54, 18.54], [2.94, 3.39, 19.94], [1.47, 4.24, 20.42], [2.95, 3.4, 21.71], [1.46, 4.24, 22.18], [1.41, 2.61, 23.53], [2.97, 3.35, 24.95], [1.51, 4.17, 25.65], [1.47, 5.94, 6.65], [0.0, 6.78, 7.0], [0.01, 5.09, 8.45], [1.47, 5.94, 9.85], [0.0, 6.78, 10.32], [1.47, 5.94, 11.61], [-0.0, 6.78, 12.09], [-0.0, 5.09, 13.49], [1.47, 5.94, 14.88], [-0.0, 6.78, 15.36], [1.47, 5.94, 16.66], [-0.0, 6.78, 17.14], [-0.0, 5.09, 18.54], [1.47, 5.94, 19.94], [-0.0, 6.78, 20.42], [1.47, 5.93, 21.71], [0.0, 6.77, 22.19], [0.02, 5.08, 23.62], [1.43, 5.89, 25.08], [5.74, 6.0, 25.91], [0.0, 3.39, 6.65], [4.41, 4.24, 7.0], [4.41, 2.55, 8.45], [0.0, 3.39, 9.85], [4.41, 4.24, 10.32], [5.87, 3.39, 11.61], [4.41, 4.24, 12.09], [4.41, 2.54, 13.49], [5.87, 3.39, 14.88], [4.41, 4.24, 15.36], [5.87, 3.39, 16.66], [4.41, 4.24, 17.14], [4.41, 2.54, 18.54], [5.87, 3.39, 19.94], [4.41, 4.24, 20.42], [5.86, 3.41, 21.69], [4.41, 4.24, 22.17], [4.47, 2.58, 23.57], [5.87, 3.35, 25.04], [4.38, 4.27, 25.46], [4.41, 5.94, 6.65], [2.94, 6.78, 7.0], [2.94, 5.09, 8.45], [4.41, 5.94, 9.85], [2.94, 6.78, 10.32], [4.41, 5.94, 11.61], [2.94, 6.78, 12.09], [2.94, 5.09, 13.49], [4.41, 5.94, 14.88], [2.94, 6.78, 15.36], [4.41, 5.94, 16.66], [2.94, 6.78, 17.14], [2.94, 5.09, 18.54], [4.41, 5.94, 19.94], [2.94, 6.78, 20.42], [4.41, 5.94, 21.73], [2.93, 6.77, 22.2], [2.91, 5.07, 23.62], [4.4, 5.85, 24.96], [3.07, 6.61, 25.62], [2.94, 8.48, 6.65], [1.47, 9.33, 7.0], [1.47, 7.63, 8.45], [2.94, 8.48, 9.85], [1.47, 9.33, 10.32], [2.94, 8.48, 11.61], [1.47, 9.33, 12.09], [1.47, 7.63, 13.49], [2.94, 8.48, 14.88], [1.47, 9.33, 15.36], [2.94, 8.48, 16.66], [1.47, 9.33, 17.14], [1.47, 7.63, 18.54], [2.94, 8.48, 19.94], [1.47, 9.33, 20.42], [2.94, 8.45, 21.72], [1.47, 9.33, 22.17], [1.44, 7.54, 23.64], [2.89, 8.52, 25.09], [1.4, 9.42, 25.05], [0.0, 8.48, 6.65], [4.41, 9.33, 7.0], [4.41, 7.63, 8.45], [0.0, 8.48, 9.85], [4.41, 9.33, 10.32], [-0.0, 8.48, 11.61], [4.41, 9.33, 12.09], [4.41, 7.63, 13.49], [-0.0, 8.48, 14.88], [4.41, 9.33, 15.36], [-0.0, 8.48, 16.66], [4.41, 9.33, 17.14], [4.41, 7.63, 18.54], [-0.0, 8.48, 19.94], [4.41, 9.33, 20.42], [0.0, 8.47, 21.72], [4.41, 9.33, 22.17], [4.46, 7.59, 23.7], [0.05, 8.62, 24.87], [4.58, 9.28, 25.54], [4.03, 4.29, 44.54], [5.65, 1.6, 44.55], [0.85, 8.93, 44.52], [5.59, 10.17, 43.73], [2.6, 4.89, 43.59], [1.41, 2.35, 44.21], [5.7, 5.05, 44.11], [3.99, 2.38, 44.5], [4.92, 7.7, 44.17], [2.59, 9.97, 44.19], [1.67, 7.35, 43.98], [0.17, 6.63, 43.4], [2.77, 1.42, 43.57], [0.95, 3.86, 43.15], [3.29, 8.27, 43.18], [5.81, 10.12, 41.98], [3.04, 5.08, 41.92], [4.5, 4.18, 41.59], [0.02, 1.65, 41.59], [1.58, 4.19, 41.37], [1.41, 9.25, 41.59], [3.06, 6.79, 41.58], [4.35, 9.21, 41.58], [0.08, 6.64, 41.61], [2.95, 1.59, 41.79], [4.45, 7.57, 40.4], [0.03, 4.98, 40.38], [1.52, 7.56, 40.46], [1.46, 2.45, 40.41], [2.92, 10.07, 40.47], [4.44, 2.49, 40.5], [0.03, 3.31, 39.24], [2.97, 8.4, 39.24], [1.52, 5.84, 39.23], [0.02, 8.39, 39.22], [4.43, 5.86, 39.22], [4.46, 0.75, 39.23], [2.96, 3.31, 39.22], [1.5, 0.77, 39.22], [0.04, 10.08, 38.64], [2.98, 5.0, 38.64], [0.04, 6.7, 38.05], [2.97, 1.61, 38.05], [0.03, 3.31, 37.45], [2.97, 8.4, 37.45], [4.42, 7.56, 36.86], [0.05, 5.0, 36.87], [1.51, 7.53, 36.87], [1.48, 2.47, 36.86], [2.98, 10.09, 36.87], [4.45, 2.45, 36.87], [0.04, 10.08, 36.85], [2.98, 5.0, 36.85], [4.44, 0.76, 35.68], [0.04, 8.39, 35.68], [1.51, 0.76, 35.68], [1.5, 5.85, 35.68], [2.97, 3.3, 35.68], [4.44, 5.85, 35.68], [0.03, 6.7, 34.52], [2.97, 1.61, 34.52], [1.52, 9.23, 34.51], [0.02, 1.61, 34.5], [4.43, 9.25, 34.5], [4.46, 4.14, 34.51], [2.96, 6.7, 34.5], [1.5, 4.16, 34.5], [0.04, 3.3, 33.91], [2.98, 8.39, 33.91], [0.04, 10.09, 33.32], [2.97, 5.0, 33.32], [0.03, 6.7, 32.73], [2.97, 1.61, 32.73], [4.42, 0.77, 32.13], [0.05, 8.39, 32.14], [1.51, 0.75, 32.15], [1.48, 5.86, 32.13], [2.98, 3.3, 32.14], [4.45, 5.84, 32.15], [0.04, 3.3, 32.13], [2.98, 8.39, 32.13], [4.47, 4.15, 30.94], [0.02, 1.64, 30.98], [1.5, 4.16, 30.98], [1.51, 9.21, 30.95], [2.97, 6.7, 30.97], [4.44, 9.23, 31.0], [0.01, 10.11, 29.81], [2.99, 5.02, 29.76], [1.48, 2.48, 29.84], [0.06, 4.97, 29.74], [4.47, 2.47, 29.76], [4.47, 7.53, 29.76], [2.99, 10.04, 29.81], [1.51, 7.51, 29.72], [0.04, 6.65, 29.17], [2.96, 1.61, 29.39], [0.23, 3.38, 28.42], [3.1, 8.3, 28.52], [5.87, 10.15, 28.06], [2.98, 5.04, 27.98], [4.42, 4.24, 27.28], [0.02, 1.59, 27.29], [1.61, 4.2, 27.3], [1.44, 9.27, 27.54], [2.92, 6.7, 27.29], [4.48, 9.33, 27.3], [5.82, 6.63, 27.41], [2.86, 1.62, 27.68], [1.24, 7.66, 26.45], [2.83, 0.07, 26.61], [4.22, 2.42, 26.69]], "relaxed_positions_A": [[1.47, 0.85, 6.65], [0.0, 1.7, 7.0], [0.01, 0.0, 8.45], [1.47, 0.85, 9.85], [0.0, 1.7, 10.32], [1.47, 0.85, 11.61], [0.0, 1.7, 12.09], [0.0, 0.0, 13.49], [1.47, 0.85, 14.88], [0.0, 1.7, 15.36], [1.47, 0.85, 16.66], [0.0, 1.7, 17.14], [0.0, 0.0, 18.54], [1.47, 0.85, 19.94], [0.0, 1.7, 20.42], [1.48, 0.84, 21.71], [5.87, 1.7, 22.18], [5.81, 0.04, 23.52], [1.52, 0.86, 24.92], [0.19, 1.68, 25.57], [4.41, 0.85, 6.65], [2.94, 1.7, 7.0], [2.94, 0.0, 8.45], [4.41, 0.85, 9.85], [2.94, 1.7, 10.32], [4.41, 0.85, 11.61], [2.94, 1.7, 12.09], [2.94, 0.0, 13.49], [4.41, 0.85, 14.88], [2.94, 1.7, 15.36], [4.41, 0.85, 16.66], [2.94, 1.7, 17.14], [2.94, 0.0, 18.54], [4.41, 0.85, 19.94], [2.94, 1.7, 20.42], [4.4, 0.86, 21.69], [2.94, 1.7, 22.18], [2.99, 10.13, 23.51], [4.32, 0.88, 25.09], [2.87, 1.74, 25.05], [2.94, 3.39, 6.65], [1.47, 4.24, 7.0], [1.47, 2.55, 8.45], [2.94, 3.39, 9.85], [1.47, 4.24, 10.32], [2.94, 3.39, 11.61], [1.47, 4.24, 12.09], [1.47, 2.54, 13.49], [2.94, 3.39, 14.88], [1.47, 4.24, 15.36], [2.94, 3.39, 16.66], [1.47, 4.24, 17.14], [1.47, 2.54, 18.54], [2.94, 3.39, 19.94], [1.47, 4.24, 20.42], [2.95, 3.4, 21.71], [1.46, 4.24, 22.19], [1.41, 2.61, 23.54], [2.97, 3.35, 24.98], [1.5, 4.17, 25.69], [1.47, 5.94, 6.65], [0.0, 6.78, 7.0], [0.01, 5.09, 8.45], [1.47, 5.94, 9.85], [0.0, 6.78, 10.32], [1.47, 5.94, 11.61], [0.0, 6.78, 12.09], [0.0, 5.09, 13.49], [1.47, 5.94, 14.88], [0.0, 6.78, 15.36], [1.47, 5.94, 16.66], [0.0, 6.78, 17.14], [0.0, 5.09, 18.54], [1.47, 5.94, 19.94], [0.0, 6.78, 20.42], [1.47, 5.93, 21.72], [0.0, 6.78, 22.2], [0.02, 5.09, 23.63], [1.43, 5.9, 25.12], [5.74, 6.02, 25.93], [0.0, 3.39, 6.65], [4.41, 4.24, 7.0], [4.41, 2.55, 8.45], [0.0, 3.39, 9.85], [4.41, 4.24, 10.32], [5.87, 3.39, 11.61], [4.41, 4.24, 12.09], [4.41, 2.54, 13.49], [5.87, 3.39, 14.88], [4.41, 4.24, 15.36], [5.87, 3.39, 16.66], [4.41, 4.24, 17.14], [4.41, 2.54, 18.54], [5.87, 3.39, 19.94], [4.41, 4.24, 20.42], [5.86, 3.41, 21.69], [4.41, 4.24, 22.18], [4.47, 2.59, 23.58], [5.86, 3.35, 25.09], [4.39, 4.28, 25.48], [4.41, 5.94, 6.65], [2.94, 6.78, 7.0], [2.94, 5.09, 8.45], [4.41, 5.94, 9.85], [2.94, 6.78, 10.32], [4.41, 5.94, 11.61], [2.94, 6.78, 12.09], [2.94, 5.09, 13.49], [4.41, 5.94, 14.88], [2.94, 6.78, 15.36], [4.41, 5.94, 16.66], [2.94, 6.78, 17.14], [2.94, 5.09, 18.54], [4.41, 5.94, 19.94], [2.94, 6.78, 20.42], [4.4, 5.94, 21.74], [2.94, 6.78, 22.22], [2.91, 5.07, 23.64], [4.39, 5.86, 24.99], [3.07, 6.62, 25.66], [2.94, 8.48, 6.65], [1.47, 9.33, 7.0], [1.47, 7.63, 8.45], [2.94, 8.48, 9.85], [1.47, 9.33, 10.32], [2.94, 8.48, 11.61], [1.47, 9.33, 12.09], [1.47, 7.63, 13.49], [2.94, 8.48, 14.88], [1.47, 9.33, 15.36], [2.94, 8.48, 16.66], [1.47, 9.33, 17.14], [1.47, 7.63, 18.54], [2.94, 8.48, 19.94], [1.47, 9.33, 20.42], [2.93, 8.45, 21.72], [1.47, 9.33, 22.18], [1.44, 7.54, 23.65], [2.89, 8.52, 25.13], [1.4, 9.42, 25.07], [0.0, 8.48, 6.65], [4.41, 9.33, 7.0], [4.41, 7.63, 8.45], [0.0, 8.48, 9.85], [4.41, 9.33, 10.32], [0.0, 8.48, 11.61], [4.41, 9.33, 12.09], [4.41, 7.63, 13.49], [0.0, 8.48, 14.88], [4.41, 9.33, 15.36], [0.0, 8.48, 16.66], [4.41, 9.33, 17.14], [4.41, 7.63, 18.54], [0.0, 8.48, 19.94], [4.41, 9.33, 20.42], [0.01, 8.47, 21.73], [4.41, 9.33, 22.18], [4.46, 7.59, 23.72], [0.05, 8.61, 24.9], [4.58, 9.27, 25.57], [4.03, 4.29, 44.6], [5.65, 1.6, 44.6], [0.85, 8.93, 44.57], [5.59, 10.17, 43.78], [2.6, 4.89, 43.65], [1.41, 2.35, 44.26], [5.7, 5.05, 44.17], [3.99, 2.38, 44.56], [4.92, 7.7, 44.22], [2.59, 9.97, 44.24], [1.67, 7.35, 44.03], [0.17, 6.63, 43.45], [2.77, 1.42, 43.62], [0.95, 3.86, 43.21], [3.29, 8.27, 43.23], [5.81, 10.12, 42.03], [3.04, 5.08, 41.97], [4.5, 4.18, 41.64], [0.02, 1.65, 41.65], [1.58, 4.19, 41.42], [1.41, 9.25, 41.64], [3.06, 6.8, 41.63], [4.35, 9.21, 41.63], [0.08, 6.64, 41.66], [2.95, 1.59, 41.85], [4.45, 7.58, 40.45], [0.03, 4.99, 40.43], [1.52, 7.56, 40.51], [1.46, 2.45, 40.46], [2.92, 10.07, 40.52], [4.44, 2.49, 40.56], [0.03, 3.31, 39.29], [2.97, 8.4, 39.29], [1.52, 5.84, 39.28], [0.02, 8.39, 39.27], [4.43, 5.86, 39.27], [4.46, 0.75, 39.28], [2.96, 3.31, 39.27], [1.5, 0.77, 39.27], [0.04, 10.09, 38.69], [2.98, 5.0, 38.69], [0.04, 6.7, 38.1], [2.97, 1.61, 38.1], [0.03, 3.31, 37.51], [2.97, 8.4, 37.51], [4.42, 7.56, 36.91], [0.05, 5.0, 36.92], [1.51, 7.54, 36.92], [1.48, 2.47, 36.91], [2.98, 10.09, 36.92], [4.45, 2.45, 36.92], [0.04, 10.08, 36.9], [2.98, 5.0, 36.9], [4.44, 0.76, 35.74], [0.03, 8.39, 35.74], [1.5, 0.76, 35.74], [1.5, 5.85, 35.74], [2.97, 3.31, 35.74], [4.44, 5.85, 35.74], [0.03, 6.7, 34.57], [2.97, 1.61, 34.57], [1.52, 9.23, 34.56], [0.02, 1.61, 34.55], [4.43, 9.25, 34.55], [4.46, 4.14, 34.56], [2.96, 6.7, 34.55], [1.5, 4.16, 34.55], [0.04, 3.3, 33.97], [2.98, 8.39, 33.97], [0.04, 10.09, 33.37], [2.97, 5.0, 33.37], [0.03, 6.7, 32.78], [2.97, 1.61, 32.78], [4.42, 0.77, 32.19], [0.05, 8.39, 32.2], [1.51, 0.75, 32.2], [1.48, 5.86, 32.19], [2.98, 3.3, 32.2], [4.45, 5.84, 32.2], [0.04, 3.3, 32.18], [2.98, 8.39, 32.18], [4.46, 4.15, 30.97], [0.02, 1.64, 31.02], [1.5, 4.16, 31.01], [1.51, 9.21, 30.98], [2.97, 6.7, 31.0], [4.44, 9.23, 31.03], [0.01, 10.12, 29.86], [2.99, 5.02, 29.8], [1.48, 2.48, 29.88], [0.06, 4.97, 29.78], [4.47, 2.47, 29.82], [4.47, 7.53, 29.81], [2.99, 10.04, 29.86], [1.51, 7.51, 29.77], [0.04, 6.65, 29.2], [2.96, 1.6, 29.43], [0.22, 3.38, 28.45], [3.1, 8.31, 28.56], [5.87, 10.15, 28.1], [2.98, 5.04, 28.02], [4.42, 4.24, 27.34], [0.02, 1.59, 27.34], [1.62, 4.2, 27.34], [1.44, 9.27, 27.59], [2.92, 6.69, 27.34], [4.48, 9.33, 27.35], [5.82, 6.63, 27.45], [2.88, 1.61, 27.71], [1.24, 7.67, 26.49], [2.82, 0.07, 26.64], [4.21, 2.43, 26.71]], "largest_force_eV_per_A": 0.049}, "run_times": ["structure search with the learned potential PET-MAD and D3 (272 atoms): 1,100 s on 16 vCPUs (AMD EPYC).", "r²SCAN+rVV10 potentials and edges of a bulk crystal in our DFT code, 2 runs (5 to 14 atoms): 4 s each on 16 vCPUs (AMD EPYC).", "HSE06 band edges of a bulk crystal in our DFT code, 2 runs (5 to 14 atoms): 5 to 12 s each on 16 vCPUs (AMD EPYC).", "r²SCAN+rVV10 relaxation of a slab in our DFT code, 7 runs (112 to 272 atoms): 93 to 1,724 s each on 16 vCPUs (AMD EPYC, Intel Xeon).", "r²SCAN+rVV10 single point of a slab in our DFT code, 7 runs (112 to 272 atoms): 39 to 304 s each on 16 vCPUs (AMD EPYC, Intel Xeon)."]}